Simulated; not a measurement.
{"formula": "Y5Mg4Pt2", "space_group": "Pbam", "property": "Bader charges", "method": {"name": "r²SCAN, with Bader's analysis of the density", "program": "our DFT code", "known_error": "In our tests on over 100 crystals, our DFT code's and VASP's mean charges of an element differed by 0.01 e in the median, and by about 0.3 e at most, in perchlorates, where our DFT code's match a calculation with all the electrons."}, "notes": ["Sites are numbered by element in the order of the structure's list, and are given only where an element's atoms differ by 0.05 e or more.", "A Bader charge is not an oxidation state: in a salt it's usually smaller, and in an alloy it also counts how the atoms share the space.", "Our own script averages the atoms' charges, and gives any maximum of the density on a bond between two like atoms of a non-metal or metalloid to those atoms.", "Electrons between the atoms, as in an electride, count as an atom's unless the density has a maximum there.", "The values leave out spin–orbit coupling."], "structure": {"cell": {"a": 8.164, "b": 18.449, "c": 3.671}, "sites": [["Y", "2a", 0, 0, 0], ["Y", "4g", 0.1172, 0.4119, 0], ["Y", "4g", 0.2504, 0.2209, 0], ["Mg", "4h", 0.0652, 0.8495, 0.5], ["Mg", "4h", 0.2065, 0.5677, 0.5], ["Pt", "4h", 0.0284, 0.3018, 0.5]], "relaxed_in": "r²SCAN", "starting_structure": "a guess, made by putting other elements into another crystal's structure, and relaxing or resizing it with learned potentials"}, "values": {"mean_charges_e": {"Y": 1.29, "Mg": -0.13, "Pt": -2.95}, "charges_of_unlike_sites_e": {"Y1": 0.83, "Y2": 1.24, "Y3": 1.56, "Mg1": 0.16, "Mg2": -0.42}, "mean_basin_volumes_Å3": {"Y": 20.4, "Mg": 24.0, "Pt": 39.3}}, "ground_state": {"method": "r²SCAN", "program": "our DFT code", "energy_above_hull_meV_per_atom": 0, "magnetic_order": "none"}, "run_times": {"this_property": ["Our DFT code, r²SCAN single point with Bader charges (22 atoms, 180 k-points): 22 s on 16 vCPUs (AMD EPYC)."]}}